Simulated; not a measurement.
{"formula": "Sr2SiTe2S2", "space_group": "P2_1/m", "property": "infrared spectrum", "method": {"name": "r²SCAN+rVV10, from the harmonic vibrations at Γ and the Born charges, with the response to a field in r²SCAN", "program": "dft", "known_error": "In our tests of r²SCAN on 200 measured infrared and Raman lines of 41 crystals, half of the frequencies were within 1.6% and nine in ten within 7%, soft ones worst, but no intensity was compared with a measurement."}, "notes": ["By symmetry, the optical modes are 13Ag + 8Bg, seen in Raman spectra alone; and 7Au + 11Bu, seen in infrared spectra alone.", "Only a few kinds of bond are examined in naming a mode's motion, so it may also stretch others.", "The lines are at their harmonic, transverse frequencies. Stability away from Γ wasn't calculated. Intensities are areas, averaged over directions and for a mole of the formula as it's written. A relative one has the largest as 100, and is null where symmetry forbids the line. Brackets give the direction of the field that is absorbed. Only the main shares of the kinetic energy are given.", "The values leave out spin–orbit coupling.", "The remaining notes are on the crystal's structure and ground state.", "The gap in r²SCAN+rVV10 is typically 20 to 30% too narrow, by our tests."], "values": {"infrared_active_lines": 18, "strongest_line_cm-1": 393, "its_intensity_km_per_mol": 478, "total_intensity_km_per_mol": 2038, "highest_polar_longitudinal_frequency_cm-1": 518, "lines": [{"frequency_cm-1": 49, "symmetry": "Au (∥ b)", "relative_intensity": 7, "raman_active": false, "kinetic_energy": "Te 65%, Sr 29%", "motion": "turns SiTe₂S₂ groups"}, {"frequency_cm-1": 51, "symmetry": "Ag", "relative_intensity": null, "raman_active": true, "kinetic_energy": "Te 58%, Sr 32%", "motion": "turns SiTe₂S₂ groups"}, {"frequency_cm-1": 53, "symmetry": "Bg", "relative_intensity": null, "raman_active": true, "kinetic_energy": "Te 97%", "motion": "turns SiTe₂S₂ groups"}, {"frequency_cm-1": 57, "symmetry": "Au (∥ b)", "relative_intensity": 8, "raman_active": false, "kinetic_energy": "Te 72%, Sr 22%", "motion": "turns SiTe₂S₂ groups"}, {"frequency_cm-1": 70, "symmetry": "Bg", "relative_intensity": null, "raman_active": true, "kinetic_energy": "Te 86%", "motion": "shifts SiTe₂S₂ groups"}, {"frequency_cm-1": 71, "symmetry": "Bu (⊥ b)", "relative_intensity": 0, "raman_active": false, "kinetic_energy": "Te 73%, Sr 22%", "motion": "turns SiTe₂S₂ groups"}, {"frequency_cm-1": 73, "symmetry": "Ag", "relative_intensity": null, "raman_active": true, "kinetic_energy": "Te 76%, Sr 19%", "motion": "shifts SiTe₂S₂ groups"}, {"frequency_cm-1": 78, "symmetry": "Bg", "relative_intensity": null, "raman_active": true, "kinetic_energy": "Sr 90%"}, {"frequency_cm-1": 79, "symmetry": "Ag", "relative_intensity": null, "raman_active": true, "kinetic_energy": "Te 58%, Sr 30%", "motion": "shifts SiTe₂S₂ groups"}, {"frequency_cm-1": 80, "symmetry": "Bu (⊥ b)", "relative_intensity": 6, "raman_active": false, "kinetic_energy": "Sr 67%, Te 32%"}, {"frequency_cm-1": 81, "symmetry": "Au (∥ b)", "relative_intensity": 0, "raman_active": false, "kinetic_energy": "Sr 91%"}, {"frequency_cm-1": 91, "symmetry": "Ag", "relative_intensity": null, "raman_active": true, "kinetic_energy": "Te 71%", "motion": "bends SiTe₂S₂ groups"}, {"frequency_cm-1": 95, "symmetry": "Ag", "relative_intensity": null, "raman_active": true, "kinetic_energy": "Sr 86%"}, {"frequency_cm-1": 97, "symmetry": "Bg", "relative_intensity": null, "raman_active": true, "kinetic_energy": "Sr 76%"}, {"frequency_cm-1": 100, "symmetry": "Bu (⊥ b)", "relative_intensity": 20, "raman_active": false, "kinetic_energy": "Sr 58%, Te 41%"}, {"frequency_cm-1": 105, "symmetry": "Ag", "relative_intensity": null, "raman_active": true, "kinetic_energy": "Sr 71%, Te 23%"}, {"frequency_cm-1": 109, "symmetry": "Ag", "relative_intensity": null, "raman_active": true, "kinetic_energy": "Sr 76%, Te 18%"}, {"frequency_cm-1": 110, "symmetry": "Bu (⊥ b)", "relative_intensity": 27, "raman_active": false, "kinetic_energy": "Sr 53%, Te 43%"}, {"frequency_cm-1": 117, "symmetry": "Bu (⊥ b)", "relative_intensity": 13, "raman_active": false, "kinetic_energy": "Te 57%, Sr 26%", "motion": "bends SiTe₂S₂ groups"}, {"frequency_cm-1": 125, "symmetry": "Ag", "relative_intensity": null, "raman_active": true, "kinetic_energy": "Sr 61%, Te 32%"}, {"frequency_cm-1": 132, "symmetry": "Bg", "relative_intensity": null, "raman_active": true, "kinetic_energy": "S 62%, Si 23%, Sr 15%"}, {"frequency_cm-1": 138, "symmetry": "Bu (⊥ b)", "relative_intensity": 10, "raman_active": false, "kinetic_energy": "Sr 93%"}, {"frequency_cm-1": 141, "symmetry": "Au (∥ b)", "relative_intensity": 25, "raman_active": false, "kinetic_energy": "S 51%, Si 26%, Sr 20%"}, {"frequency_cm-1": 177, "symmetry": "Au (∥ b)", "relative_intensity": 0, "raman_active": false, "kinetic_energy": "S 99%", "motion": "bends SiTe₂S₂ groups"}, {"frequency_cm-1": 179, "symmetry": "Bg", "relative_intensity": null, "raman_active": true, "kinetic_energy": "S 88%", "motion": "bends SiTe₂S₂ groups"}, {"frequency_cm-1": 181, "symmetry": "Au (∥ b)", "relative_intensity": 15, "raman_active": false, "kinetic_energy": "S 84%", "motion": "bends SiTe₂S₂ groups"}, {"frequency_cm-1": 193, "symmetry": "Bg", "relative_intensity": null, "raman_active": true, "kinetic_energy": "S 92%", "motion": "bends SiTe₂S₂ groups"}, {"frequency_cm-1": 207, "symmetry": "Ag", "relative_intensity": null, "raman_active": true, "kinetic_energy": "S 62%, Te 27%"}, {"frequency_cm-1": 209, "symmetry": "Bu (⊥ b)", "relative_intensity": 31, "raman_active": false, "kinetic_energy": "S 79%", "motion": "bends SiTe₂S₂ groups"}, {"frequency_cm-1": 214, "symmetry": "Bu (⊥ b)", "relative_intensity": 8, "raman_active": false, "kinetic_energy": "S 61%, Te 29%"}, {"frequency_cm-1": 224, "symmetry": "Ag", "relative_intensity": null, "raman_active": true, "kinetic_energy": "S 85%", "motion": "bends SiTe₂S₂ groups"}, {"frequency_cm-1": 298, "symmetry": "Ag", "relative_intensity": null, "raman_active": true, "kinetic_energy": "S 69%, Si 24%"}, {"frequency_cm-1": 299, "symmetry": "Bu (⊥ b)", "relative_intensity": 20, "raman_active": false, "kinetic_energy": "S 71%, Si 23%"}, {"frequency_cm-1": 387, "symmetry": "Ag", "relative_intensity": null, "raman_active": true, "kinetic_energy": "Si 89%", "motion": "stretches Si–Te antisymmetrically"}, {"frequency_cm-1": 393, "symmetry": "Bu (⊥ b)", "relative_intensity": 100, "raman_active": false, "kinetic_energy": "Si 90%", "motion": "stretches Si–Te antisymmetrically"}, {"frequency_cm-1": 494, "symmetry": "Ag", "relative_intensity": null, "raman_active": true, "kinetic_energy": "Si 56%, S 44%", "motion": "stretches Si–S symmetrically"}, {"frequency_cm-1": 495, "symmetry": "Bu (⊥ b)", "relative_intensity": 62, "raman_active": false, "kinetic_energy": "Si 55%, S 45%", "motion": "stretches Si–S symmetrically"}, {"frequency_cm-1": 502, "symmetry": "Au (∥ b)", "relative_intensity": 72, "raman_active": false, "kinetic_energy": "Si 59%, S 41%", "motion": "stretches Si–S antisymmetrically"}, {"frequency_cm-1": 504, "symmetry": "Bg", "relative_intensity": null, "raman_active": true, "kinetic_energy": "Si 59%, S 40%", "motion": "stretches Si–S antisymmetrically"}]}, "structure": {"cell": {"a": 7.127, "b": 6.79, "c": 8.57, "beta": 107.42}, "sites": [["Sr", "2e", 0.2045, 0.25, 0.05], ["Sr", "2e", 0.217, 0.25, 0.5551], ["Si", "2e", 0.7834, 0.25, 0.6945], ["Te", "2e", 0.6057, 0.25, 0.9052], ["Te", "2e", 0.6044, 0.25, 0.3969], ["S", "4f", 0.0197, 0.5058, 0.2555]], "relaxed_in": "r²SCAN+rVV10", "starting_structure": "a guess, made by putting other elements into another crystal's structure, and relaxing or resizing it with learned potentials"}, "ground_state": {"method": "r²SCAN+rVV10", "program": "dft", "energy_above_hull_meV_per_atom": 0, "magnetic_order": "none"}, "notes_on_the_results": {"notes": ["The Born charges, as means over directions and each element's atoms, are 2.61 for Sr, 2.48 for Si, −1.86 for Te and −1.99 for S. A line's dipole needn't follow from the mean Born charges, since their principal values run from 1.95 to 3.18 for Sr, from 1.97 to 3.11 for Si and from −2.81 to −1.32 for Te."]}, "run_times": {"this_property": ["r²SCAN+rVV10 finite-difference Γ-point phonons with their ground state (14 atoms, 40 k-points): 1.8 min on 16 vCPUs (AMD EPYC).", "r²SCAN DFPT permittivity and Born charges with their ground state (14 atoms, 40 k-points, further k-points of its own for the field's response): 73 s on 16 vCPUs (AMD EPYC).", "Together these used 49 vCPU-minutes."]}}